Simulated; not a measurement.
{"formula": "RaPtTeO6", "space_group": "P312", "property": "orbital make-up of the electronic states", "method": {"name": "r²SCAN, with Löwdin's projections of the states", "program": "our DFT code", "known_error": "In our tests on 61 crystals, our DFT code and VASP agreed within 0.05 eV on a centre and 1 point on a share nine times in ten, but another choice of orbitals often changes a share by 10 to 60% of itself, and typically moves a centre by 0.1 eV, or by 0.3 for an early metal's d and 0.7 for a metal's p."}, "notes": ["Our DFT code projects the states on free atoms' orbitals, made orthogonal by Löwdin's method, and our own script averages over energy, so counts and shares are approximate.", "A shell's centre is the mean energy of the middle 80% of its filled states, over all its element's atoms, and its marks are the means around their 10% and 90% points. Its count includes its share of the bonds, so a formally empty shell has one too.", "What a shell has below the lowest energy that is counted, as in the 2s bands of N, O and F, is left out, so its count can be short.", "Energies are from the valence-band top, and states are counted down to −12 eV, or −17 for Te 5s. A shell may have gaps between its marks, so its centre is a mean and needn't be a level. Weight in a distant band can pull a mark far out, and the centre too.", "The shares of the highest filled and the lowest empty state are means over any states that are degenerate with them. Those within 0.3 eV can differ, since a flatter band nearby can outweigh that state.", "The rest of the states lies in shells that aren't named, such as most elements' outer s, or in no orbital, as between the atoms. Most metals' empty p shells aren't projected on, so their neighbours' counts and shares take in part of that weight.", "The empty d shell of Ra is projected on for the shares, and not for the counts.", "The d shell of Ra is wide enough to take in part of the neighbours' states, so its weight in the filled states can be too high.", "These states are calculated without spin–orbit coupling, which would split Pt 5d and Te 5p.", "The remaining notes are on the crystal's structure and ground state.", "Nearly all the compounds of Ra from which the hull is built are copies of like elements' compounds, so a missing competing phase is likelier than usual.", "In our tests on compounds of Rh, Ir, Pd, Pt or Au with oxygen or a halogen, the gap in r²SCAN was typically 30 to 50% narrower than HSE06's, which may itself be too wide.", "With spin–orbit coupling a gap in r²SCAN is usually too narrow, so it needn't be nearer the real one than the gap without."], "values": {"filled_shells": {"Pt 5d": {"electrons_per_atom": 7.6, "centre_eV": -3.37, "lower_mark_eV": -6.5, "upper_mark_eV": -0.2}, "Te 5s": {"electrons_per_atom": 0.8, "centre_eV": -9.88, "lower_mark_eV": -10.5, "upper_mark_eV": -5.6}, "Te 5p": {"electrons_per_atom": 1.3, "centre_eV": -5.81, "lower_mark_eV": -6.9, "upper_mark_eV": -2.7}, "O 2p": {"electrons_per_atom": 5.0, "centre_eV": -3.22, "lower_mark_eV": -6.6, "upper_mark_eV": -0.9}}, "shares_within_0.3_eV_of_the_valence_band_top_percent": {"O 2p": 56, "Pt 5d": 40, "Te 5p": 1, "Ra 6d": 1, "the rest": 2}, "shares_within_0.3_eV_of_the_conduction_band_bottom_percent": {"Pt 5d": 45, "O 2p": 36, "Te 5p": 4, "Ra 6d": 3, "Te 5s": 1, "the rest": 11}, "shares_of_the_highest_filled_state_percent": {"O 2p": 57, "Pt 5d": 40, "Te 5p": 1, "the rest": 2}, "shares_of_the_lowest_empty_state_percent": {"Pt 5d": 45, "O 2p": 32, "Ra 6d": 4, "Te 5p": 4, "Te 5s": 2, "the rest": 12}}, "structure": {"cell": {"a": 5.268, "c": 6.022}, "sites": [["Ra", "1a", 0, 0, 0], ["Pt", "1d", "1/3", "2/3", 0.5], ["Te", "1f", "2/3", "1/3", 0.5], ["O", "6l", 0.379, 0.01, 0.681]], "relaxed_in": "r²SCAN", "starting_structure": "a guess, made by putting other elements into another crystal's structure, with its cell estimated from like compounds, by learned potentials and a fit to DFT's volumes"}, "ground_state": {"method": "r²SCAN", "program": "our DFT code", "energy_above_hull_meV_per_atom": 0, "magnetic_order": "none"}, "run_times": {"this_property": ["Our DFT code, r²SCAN single point with density of states, 2 runs (9 atoms, 144 k-points, 1,296-point k-mesh for the density of states): 12 to 23 s each on 16 vCPUs.", "Of these, the runs added for the analysis of the shells (methods run: r²SCAN) used 6.1 vCPU-minutes.", "Of these, the runs added for the analysis of the band edges (methods run: r²SCAN) used 3.2 vCPU-minutes.", "A calculation may also rest on runs that weren't added for it."]}}